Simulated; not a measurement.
{"solid": "Mo8O23", "about": "A crystal that was tested as a rival to conductors in their atomic layer deposition. It may be unstable, or no solid at these temperatures. It was relaxed from a database's structure, with no shaking. No other forms were searched, so this needn't be the lowest or the usual one.", "method": "Plane-wave PAW DFT, with no Hubbard U or spin–orbit coupling. rev-vdW-DF2 made the structures, and the other functionals are single points on those. Each energy had a search for lower electronic states, and is extrapolated to no smearing. optB88-vdW is close kin to rev-vdW-DF2, so their agreement shows little, and RPBE has no dispersion, which leaves layered and molecular crystals strained or unbound. Every functional's thermal terms come from rev-vdW-DF2's harmonic phonons (by phonopy), at a fixed volume, with no electronic, magnetic or configurational entropy. Melting, sublimation and other changes of phase are ignored.", "lab_check": "This sort of solid hasn't been checked against measurements here.", "formation_in_eV_an_atom": {"from": "solid Mo and O₂ as an ideal gas at 1 bar", "static_energy": {"rev-vdW-DF2": -2.064, "r²SCAN+rVV10": -2.11, "optB88-vdW": -2.157, "RPBE": -1.826}, "agreement_on_that": "The methods agree on the sign, and range over 0.33 eV an atom, or 16% of their mean.", "enthalpy_at_298_K": {"rev-vdW-DF2": -2.05, "r²SCAN+rVV10": -2.096, "optB88-vdW": -2.144, "RPBE": -1.812}, "free_energy_at_200_°C": {"rev-vdW-DF2": -1.734, "r²SCAN+rVV10": -1.779, "optB88-vdW": -1.827, "RPBE": -1.496}, "free_energy_at_300_°C": {"rev-vdW-DF2": -1.669, "r²SCAN+rVV10": -1.714, "optB88-vdW": -1.762, "RPBE": -1.43}, "free_energy_at_400_°C": {"rev-vdW-DF2": -1.604, "r²SCAN+rVV10": -1.65, "optB88-vdW": -1.698, "RPBE": -1.366}}, "in_rev-vdW-DF2": {"space_group": "P2/c (13)", "volume_in_Å³_an_atom": 14.26, "shortest_distances_in_Å": {"Mo–Mo": 3.219, "Mo–O": 1.728, "O–O": 2.442}, "structure": {"cell": {"a_Å": 13.53, "b_Å": 3.992, "c_Å": 17.061, "alpha": 90.0, "beta": 106.354, "gamma": 90.0}, "fractional_positions": "Mo 0.0544 0.5837 0.0977; Mo 0.9456 0.5837 0.4023; Mo 0.9456 0.4163 0.9023; Mo 0.0544 0.4163 0.5977; Mo 0.1840 0.4190 0.4207; Mo 0.8160 0.4190 0.0793; Mo 0.8160 0.5810 0.5793; Mo 0.1840 0.5810 0.9207; Mo 0.3151 0.5724 0.2547; Mo 0.6849 0.5724 0.2453; Mo 0.6849 0.4276 0.7453; Mo 0.3151 0.4276 0.7547; Mo 0.4350 0.4299 0.0830; Mo 0.5650 0.4299 0.4170; Mo 0.5650 0.5701 0.9170; Mo 0.4350 0.5701 0.5830; O 0.2399 0.4887 0.3376; O 0.7601 0.4887 0.1624; O 0.7601 0.5113 0.6624; O 0.2399 0.5113 0.8376; O 0.3008 0.5043 0.0050; O 0.6992 0.5043 0.4950; O 0.6992 0.4957 0.9950; O 0.3008 0.4957 0.5050; O 0.3720 0.5023 0.1704; O 0.6280 0.5023 0.3296; O 0.6280 0.4977 0.8296; O 0.3720 0.4977 0.6704; O 0.4358 0.5045 0.3360; O 0.5642 0.5045 0.1640; O 0.5642 0.4955 0.6640; O 0.4339 0.9955 0.0836; O 0.5000 0.5000 0.0000; O 0.5000 0.5000 0.5000; O 0.1746 0.4896 0.6726; O 0.8254 0.4896 0.8274; O 0.8254 0.5104 0.3274; O 0.1746 0.5104 0.1726; O 0.0895 0.5008 0.9963; O 0.9105 0.5008 0.5037; O 0.9105 0.4992 0.0037; O 0.0895 0.4992 0.4963; O 0.0428 0.4928 0.8472; O 0.9572 0.4928 0.6528; O 0.9572 0.5072 0.1528; O 0.0428 0.5072 0.3472; O 0.3080 0.9938 0.7544; O 0.6920 0.9938 0.7456; O 0.6920 0.0062 0.2456; O 0.3080 0.0062 0.2544; O 0.1794 0.0135 0.9234; O 0.8206 0.0135 0.5766; O 0.8206 0.9865 0.0766; O 0.1794 0.9865 0.4234; O 0.0522 0.9839 0.5928; O 0.9478 0.9839 0.9072; O 0.9478 0.0161 0.4072; O 0.0522 0.0161 0.0928; O 0.4339 0.0045 0.5836; O 0.5661 0.0045 0.9164; O 0.5661 0.9955 0.4164; O 0.4358 0.4955 0.8360"}, "phonons": {"atoms_in_the_supercell": 186, "highest_in_cm⁻¹_with_no_LO–TO_splitting": 994, "zero_point_energy_in_eV_an_atom": 0.072, "entropy_at_298_K_in_J/K_a_mole_of_formula_units": 583.1}}, "doubts": ["Some of these results are doubtful; see the notes after them."], "notes_on_the_results": {"doubts": ["The phonons' undisplaced supercell has forces of up to 0.49 eV/Å, so its k-mesh is too coarse or its electronic state is another, and its thermal terms are doubtful."]}, "run_times": ["rev-vdW-DF2 relaxation of a crystal (62 atoms): 42 s on 16 vCPUs (AMD EPYC).", "rev-vdW-DF2 single point, with a search for lower electronic states (62 atoms): 61 s on 16 vCPUs (AMD EPYC).", "r²SCAN+rVV10 single point, with a search for lower electronic states (62 atoms): 218 s on 16 vCPUs (AMD EPYC).", "optB88-vdW single point, with a search for lower electronic states (62 atoms): 65 s on 16 vCPUs (AMD EPYC).", "RPBE single point, with a search for lower electronic states (62 atoms): 57 s on 16 vCPUs (AMD EPYC).", "rev-vdW-DF2 forces for phonopy's finite displacements, in the DFT code (186 atoms): 1,415 s on 16 vCPUs (AMD EPYC)."]}